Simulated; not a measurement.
{"reaction": "Pt(CO)3(thf) → Pt(CO)2(thf) + CO", "what": "Loss of CO from tricarbonyl(tetrahydrofuran)platinum as a neutral molecule, in the gas", "ligands": {"CO": "carbonyl", "thf": "tetrahydrofuran"}, "about": "Each species is calculated as one uncharged molecule in vacuum, in its lowest form found, whatever its form in a real solid, liquid or vapour. Molecules are chosen to fill series, and some have never been made.", "series": ["Loss of CO from Pt(CO)3Z (Z neutral) as a neutral molecule, in the gas"], "method": {"program": "The DFT code, in Gaussian basis sets, with all electrons and scalar relativity (X2C).", "structures": "Shapes, conformers and spins were searched with the learned potential OrbMol-v2. The lowest few of each spin were then relaxed in PBE0-D3(BJ), which also gave the harmonic vibrations. That used x2c-TZVPPall on C and H, and the energies' basis on other atoms."}, "no_result": "No intact minimum of Pt(CO)3(thf) was found: in PBE0-D3(BJ) it rearranged as it relaxed, with 1 O–Pt bond broken.", "run_times": ["search over shapes, conformers and spins, with the learned potential OrbMol-v2, 3 runs (2 to 20 atoms): 11 to 145 s each on 4 vCPUs (AMD EPYC, Intel Xeon).", "PBE0-D3(BJ) relaxations and vibrations, in the DFT code (20 atoms): 543 s on 16 vCPUs (AMD EPYC).", "PBE0-D3(BJ) relaxations and vibrations, in the DFT code (18 atoms): 860 s on 8 vCPUs (AMD EPYC).", "single points in four functionals, with PBE0's charges and bond orders, in the DFT code (18 atoms): 180 s on 8 vCPUs (AMD EPYC).", "PBE0-D3(BJ) relaxations and vibrations, in the DFT code (2 atoms): 6 s on 4 vCPUs (AMD EPYC).", "single points in four functionals, with PBE0's charges and bond orders, in the DFT code (2 atoms): 9 s on 4 vCPUs (AMD EPYC)."]}